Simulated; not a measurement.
{"series": "Selective deposition: MoO₂Cl₂ [dichlorodioxomolybdenum] on a layer of each inhibitor on Mo(110), with half a layer of O in threefold hollows (2×1)", "what_changes": "the inhibitor", "about": "These values are gathered from the members' own records, and the series may have further members that aren't given here. A pair of members is compared in the methods that have both. The methods disagree on it if two put it in opposite orders, each by more than any stated margin, and it's otherwise too close to tell if one is within that margin. Signs are counted likewise. A percentage is null where the mean size is within the margin. Agreement between methods doesn't show that they're right.", "quantities": [{"quantity": "the whole precursor's adsorption energy on the full layer, in eV", "methods_and_checks": ["Plane-wave PAW DFT on slabs in the DFT code. Learned potentials proposed the structures, r²SCAN+rVV10 converged them, and any other method is a single point on those. Energies have no zero-point terms. Each member has the fastest of its searched reactions, by transition-state theory at 250 °C and 10 Pa, so the sort can change along the series. A product can fall back until its by-product leaves, or until a further step uses it up, which is assumed to take a second. An H atom that splits off an arriving molecule on a metal is assumed not to return. The layer is one packing in a small periodic cell, on an ideal slab, and a missing molecule repeats in every cell. A real layer has a range of gaps, and boundaries and dirt, and can spread aside to make room. A co-reactant can also change it, as by hydrolysing a silane's remaining ligands. So these numbers don't say whether a real film grows. No barrier in a layer has been checked against a measurement. Forty cases on layers were searched again, from another seed and with twice the effort. In r²SCAN+rVV10, 76 bound states moved by 0.06 eV on average (5% of the binding), and three were lower by 0.2 to 0.9 eV. 126 reactions' tops moved by 0.15 eV (13% of their mean distance from the gas's level): 12 were lower by 0.2 to 1.3 eV, and 14 higher by 0.2 to 1.0. So the fastest rate at 250 °C moved over a hundredfold on 17 of 75 faces. Both searches share their potentials and their rules for sites, and can miss the same path. These are calculated steps on ideal slabs, and no forecast of whether or where a film grows, even where the methods agree. A rule that we built on such steps called 22 of 50 published cases of selective deposition rightly (44%), where always saying “no selectivity” gets 25."], "members": [{"member": "BuSH [butanethiol]", "r²SCAN+rVV10": -0.73, "rev-vdW-DF2": -0.58, "optB88-vdW": -0.79}, {"member": "SiMe₃(NMe₂) [(dimethylamino)trimethylsilane]", "r²SCAN+rVV10": -2.44, "rev-vdW-DF2": -2.09, "optB88-vdW": -2.17}, {"member": "aniline", "r²SCAN+rVV10": -0.56, "rev-vdW-DF2": -0.45, "optB88-vdW": -0.62}], "agreement": {"margin": 0.1, "all methods": {"on_each_member's_sign": {"agree": 3, "disagree": 0}, "on_each_pair's_order": {"agree": 3, "disagree": 0}}, "rev-vdW-DF2 against r²SCAN+rVV10": {"on_each_member's_sign": {"agree": 3, "disagree": 0}, "on_each_pair's_order": {"agree": 3, "disagree": 0}, "mean_difference": 0.203, "mean_absolute_difference_as_percent_of_the_mean_size": 16.4, "mean_absolute_difference_in_changes_between_members_as_percent_of_their_mean_size": 12.8}, "optB88-vdW against r²SCAN+rVV10": {"on_each_member's_sign": {"agree": 3, "disagree": 0}, "on_each_pair's_order": {"agree": 3, "disagree": 0}, "mean_difference": 0.05, "mean_absolute_difference_as_percent_of_the_mean_size": 10.5, "mean_absolute_difference_in_changes_between_members_as_percent_of_their_mean_size": 17.6}}}, {"quantity": "the energy of the fastest reaction's top on the full layer, from the reactants, in eV", "methods_and_checks": ["Plane-wave PAW DFT on slabs in the DFT code. Learned potentials proposed the structures, r²SCAN+rVV10 converged them, and any other method is a single point on those. Energies have no zero-point terms. Each member has the fastest of its searched reactions, by transition-state theory at 250 °C and 10 Pa, so the sort can change along the series. A product can fall back until its by-product leaves, or until a further step uses it up, which is assumed to take a second. An H atom that splits off an arriving molecule on a metal is assumed not to return. The layer is one packing in a small periodic cell, on an ideal slab, and a missing molecule repeats in every cell. A real layer has a range of gaps, and boundaries and dirt, and can spread aside to make room. A co-reactant can also change it, as by hydrolysing a silane's remaining ligands. So these numbers don't say whether a real film grows. No barrier in a layer has been checked against a measurement. Forty cases on layers were searched again, from another seed and with twice the effort. In r²SCAN+rVV10, 76 bound states moved by 0.06 eV on average (5% of the binding), and three were lower by 0.2 to 0.9 eV. 126 reactions' tops moved by 0.15 eV (13% of their mean distance from the gas's level): 12 were lower by 0.2 to 1.3 eV, and 14 higher by 0.2 to 1.0. So the fastest rate at 250 °C moved over a hundredfold on 17 of 75 faces. Both searches share their potentials and their rules for sites, and can miss the same path. These are calculated steps on ideal slabs, and no forecast of whether or where a film grows, even where the methods agree. A rule that we built on such steps called 22 of 50 published cases of selective deposition rightly (44%), where always saying “no selectivity” gets 25."], "members": [{"member": "BuSH [butanethiol]", "note": "[C₄H₉S]* + MoO₂Cl₂ → Cl* + [C₄H₉S]MoO₂Cl, where the inhibitor's group is in square brackets. Its top is a constrained structure, and no saddle.", "r²SCAN+rVV10": 0.61, "rev-vdW-DF2": 0.94, "optB88-vdW": 0.69}, {"member": "SiMe₃(NMe₂) [(dimethylamino)trimethylsilane]", "note": "MoO₂Cl₂ → MoO₂Cl* + Cl*. Its top is a constrained structure, and no saddle. Somewhere on its path inhibitors have moved across the face, with no barrier calculated for that.", "r²SCAN+rVV10": -2.39, "rev-vdW-DF2": -1.94, "optB88-vdW": -2.03}, {"member": "aniline", "note": "MoO₂Cl₂ → MoOCl₂* + O*. Its top is a constrained structure, and no saddle.", "r²SCAN+rVV10": 0.47, "rev-vdW-DF2": 0.68, "optB88-vdW": 0.49}], "agreement": {"margin": 0.1, "all methods": {"on_each_member's_sign": {"agree": 3, "disagree": 0}, "on_each_pair's_order": {"agree": 3, "disagree": 0}}, "rev-vdW-DF2 against r²SCAN+rVV10": {"on_each_member's_sign": {"agree": 3, "disagree": 0}, "on_each_pair's_order": {"agree": 3, "disagree": 0}, "mean_difference": 0.33, "mean_absolute_difference_as_percent_of_the_mean_size": 28.5, "mean_absolute_difference_in_changes_between_members_as_percent_of_their_mean_size": 8.0}, "optB88-vdW against r²SCAN+rVV10": {"on_each_member's_sign": {"agree": 3, "disagree": 0}, "on_each_pair's_order": {"agree": 3, "disagree": 0}, "mean_difference": 0.153, "mean_absolute_difference_as_percent_of_the_mean_size": 13.3, "mean_absolute_difference_in_changes_between_members_as_percent_of_their_mean_size": 11.3}}}, {"quantity": "the whole precursor's adsorption energy on the layer with one molecule missing, in eV", "methods_and_checks": ["Plane-wave PAW DFT on slabs in the DFT code. Learned potentials proposed the structures, r²SCAN+rVV10 converged them, and any other method is a single point on those. Energies have no zero-point terms. Each member has the fastest of its searched reactions, by transition-state theory at 250 °C and 10 Pa, so the sort can change along the series. A product can fall back until its by-product leaves, or until a further step uses it up, which is assumed to take a second. An H atom that splits off an arriving molecule on a metal is assumed not to return. The layer is one packing in a small periodic cell, on an ideal slab, and a missing molecule repeats in every cell. A real layer has a range of gaps, and boundaries and dirt, and can spread aside to make room. A co-reactant can also change it, as by hydrolysing a silane's remaining ligands. So these numbers don't say whether a real film grows. No barrier in a layer has been checked against a measurement. Forty cases on layers were searched again, from another seed and with twice the effort. In r²SCAN+rVV10, 76 bound states moved by 0.06 eV on average (5% of the binding), and three were lower by 0.2 to 0.9 eV. 126 reactions' tops moved by 0.15 eV (13% of their mean distance from the gas's level): 12 were lower by 0.2 to 1.3 eV, and 14 higher by 0.2 to 1.0. So the fastest rate at 250 °C moved over a hundredfold on 17 of 75 faces. Both searches share their potentials and their rules for sites, and can miss the same path. These are calculated steps on ideal slabs, and no forecast of whether or where a film grows, even where the methods agree. A rule that we built on such steps called 22 of 50 published cases of selective deposition rightly (44%), where always saying “no selectivity” gets 25."], "members": [{"member": "BuSH [butanethiol]", "r²SCAN+rVV10": -0.67, "rev-vdW-DF2": -0.56, "optB88-vdW": -0.74}, {"member": "SiMe₃(NMe₂) [(dimethylamino)trimethylsilane]", "r²SCAN+rVV10": -2.59, "rev-vdW-DF2": -2.23, "optB88-vdW": -2.35}, {"member": "aniline", "r²SCAN+rVV10": -2.12, "rev-vdW-DF2": -1.61, "optB88-vdW": -1.84}], "agreement": {"margin": 0.1, "all methods": {"on_each_member's_sign": {"agree": 3, "disagree": 0}, "on_each_pair's_order": {"agree": 3, "disagree": 0}}, "rev-vdW-DF2 against r²SCAN+rVV10": {"on_each_member's_sign": {"agree": 3, "disagree": 0}, "on_each_pair's_order": {"agree": 3, "disagree": 0}, "mean_difference": 0.327, "mean_absolute_difference_as_percent_of_the_mean_size": 18.2, "mean_absolute_difference_in_changes_between_members_as_percent_of_their_mean_size": 20.8}, "optB88-vdW against r²SCAN+rVV10": {"on_each_member's_sign": {"agree": 3, "disagree": 0}, "on_each_pair's_order": {"agree": 3, "disagree": 0}, "mean_difference": 0.15, "mean_absolute_difference_as_percent_of_the_mean_size": 11.0, "mean_absolute_difference_in_changes_between_members_as_percent_of_their_mean_size": 18.2}}}, {"quantity": "the energy of the fastest reaction's top on the layer with one molecule missing, from the reactants, in eV", "methods_and_checks": ["Plane-wave PAW DFT on slabs in the DFT code. Learned potentials proposed the structures, r²SCAN+rVV10 converged them, and any other method is a single point on those. Energies have no zero-point terms. Each member has the fastest of its searched reactions, by transition-state theory at 250 °C and 10 Pa, so the sort can change along the series. A product can fall back until its by-product leaves, or until a further step uses it up, which is assumed to take a second. An H atom that splits off an arriving molecule on a metal is assumed not to return. The layer is one packing in a small periodic cell, on an ideal slab, and a missing molecule repeats in every cell. A real layer has a range of gaps, and boundaries and dirt, and can spread aside to make room. A co-reactant can also change it, as by hydrolysing a silane's remaining ligands. So these numbers don't say whether a real film grows. No barrier in a layer has been checked against a measurement. Forty cases on layers were searched again, from another seed and with twice the effort. In r²SCAN+rVV10, 76 bound states moved by 0.06 eV on average (5% of the binding), and three were lower by 0.2 to 0.9 eV. 126 reactions' tops moved by 0.15 eV (13% of their mean distance from the gas's level): 12 were lower by 0.2 to 1.3 eV, and 14 higher by 0.2 to 1.0. So the fastest rate at 250 °C moved over a hundredfold on 17 of 75 faces. Both searches share their potentials and their rules for sites, and can miss the same path. These are calculated steps on ideal slabs, and no forecast of whether or where a film grows, even where the methods agree. A rule that we built on such steps called 22 of 50 published cases of selective deposition rightly (44%), where always saying “no selectivity” gets 25."], "members": [{"member": "BuSH [butanethiol]", "note": "[C₄H₉S]* + MoO₂Cl₂ → Cl* + [C₄H₉S]MoO₂Cl, where the inhibitor's group is in square brackets. Its top is a constrained structure, and no saddle. Its products apart lie higher still.", "r²SCAN+rVV10": -0.39, "rev-vdW-DF2": -0.36, "optB88-vdW": -0.55}, {"member": "SiMe₃(NMe₂) [(dimethylamino)trimethylsilane]", "note": "MoO₂Cl₂ → MoO₂Cl* + Cl*.", "r²SCAN+rVV10": -2.27, "rev-vdW-DF2": -1.87, "optB88-vdW": -1.92}, {"member": "aniline", "note": "[C₆H₆N]* + MoO₂Cl₂ → Cl* + [C₆H₆N]MoO₂Cl, where the inhibitor's group is in square brackets. Its top is a constrained structure, and no saddle.", "r²SCAN+rVV10": -0.32, "rev-vdW-DF2": -0.25, "optB88-vdW": -0.43}], "agreement": {"margin": 0.1, "all methods": {"on_each_member's_sign": {"agree": 3, "disagree": 0}, "on_each_pair's_order": {"agree": 2, "disagree": 0, "too_close_to_tell": 1}}, "rev-vdW-DF2 against r²SCAN+rVV10": {"on_each_member's_sign": {"agree": 3, "disagree": 0}, "on_each_pair's_order": {"agree": 2, "disagree": 0, "too_close_to_tell": 1}, "mean_difference": 0.167, "mean_absolute_difference_as_percent_of_the_mean_size": 16.8, "mean_absolute_difference_in_changes_between_members_as_percent_of_their_mean_size": 19.0}, "optB88-vdW against r²SCAN+rVV10": {"on_each_member's_sign": {"agree": 3, "disagree": 0}, "on_each_pair's_order": {"agree": 2, "disagree": 0, "too_close_to_tell": 1}, "mean_difference": 0.0267, "mean_absolute_difference_as_percent_of_the_mean_size": 20.8, "mean_absolute_difference_in_changes_between_members_as_percent_of_their_mean_size": 26.2}}}]}